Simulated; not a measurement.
{"formula": "Mn2Ta9S6", "space_group": "P-62m", "property": "magnetic ground state among collinear orders", "method": {"name": "r²SCAN", "program": "dft", "known_error": "On metals of V to Ni other than oxides and halides in our tests, it told rightly whether a magnet has a net moment or is an antiferromagnet in 82 of 96, made strong magnets' net moments 14% too large on average, and gave moments to 13 of 22 that have no magnetic order. Its competing phases and elements may have used any of our builds. Put on one zero, their energies agreed within 0.13 meV per atom in nine of ten, but about one magnetic run in fifty ended in another state."}, "notes": ["The moments are spins alone, and a site's is that within a sphere whose radius is about 0.4 of its atom's shortest bond.", "A label such as Ta1 counts that element's sites, in the structure's order.", "The values with spin–orbit coupling rest on a further run, with no atom moved and the spins started along c. All the others leave it out.", "Plain r²SCAN's moments in the antiferromagnetic metals that we tested were about right where the measured ones are large, but 1 to 2 μB too high where those are about 2 μB or less. Plain r²SCAN also gives moments, small or large, to many metals that have no magnetic order."], "caution": "Some of these results are doubtful; see the notes after them.", "structure": {"cell": {"a": 10.389, "c": 3.277}, "sites": [["Mn", "2c", "1/3", "2/3", 0], ["Ta", "3f", 0.4597, 0, 0], ["Ta", "6k", 0.1986, 0.7367, 0.5], ["S", "3f", 0.7067, 0, 0], ["S", "3g", 0.2779, 0, 0.5]], "relaxed_in": "r²SCAN", "starting_structure": "a guess, made by putting other elements into another crystal's structure, and relaxing or resizing it with learned potentials"}, "values": {"magnetic_order": "antiferromagnetic", "kind_of_order_is_decided_in_this_method": true, "net_moment_μB_per_formula_unit": 0.0, "site_moments_μB": {"Mn": [0.94, -0.94], "Ta1": [0.09, -0.09, 0.0], "Ta2": [0.05, -0.05]}, "with_spin_orbit": {"sizes_of_spin_moments_μB": {"Mn": 0.81}}, "without_it_on_the_same_k_points": {"sizes_of_spin_moments_μB": {"Mn": 0.85}}, "list_of_orders": [{"order": "the ground state's order (spins opposed in 1/3 of the Mn–Mn pairs at 6.00 Å)", "energy_meV_per_magnetic_atom": -6.7}, {"order": "spins opposed in 2/3 of the Mn–Mn pairs at 6.00 Å", "energy_meV_per_magnetic_atom": -4.3}, {"order": "parallel spins", "energy_meV_per_magnetic_atom": 0}, {"order": "spins opposed in all of the Mn–Mn pairs at 6.00 Å (0.7 μB on Mn)", "energy_meV_per_magnetic_atom": 4.4}]}, "ground_state": {"method": "r²SCAN", "program": "dft", "energy_above_hull_meV_per_atom": 35}, "notes_on_the_results": {"notes": ["By their coarse meshes of k-points, the list's energies can be several meV off.", "Spins are parallel out to 3.28 Å, and opposed in 1/3 of the Mn–Mn pairs at 6.00 Å and in none at 6.55 Å. The spins form (100) layers 3.0 to 6.0 Å apart, two up and two down.", "This is the lowest state found from 15 collinear starts. The list's distances and energies, per Mn, are from rougher runs with fewer k-points, on the structure relaxed from parallel spins. With the two compared states relaxed and with the full k-points, this state lies 8.2 meV per Mn below parallel spins. The list leaves out the state without moments, which lies at +16.4."]}}